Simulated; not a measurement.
{"material": "Pm-3n Cr₃Si(110) on F-43m ScPtSb(110)", "family": "metals on semiconductors and insulators", "design": {"substrate": "ScPtSb", "film": "Cr3Si", "fit": 1}, "method": "One abrupt interface between two stoichiometric slabs in vacuum, at 0 K, with the film strained to the substrate. Indices are on the axes of each space group's standard setting. Each crystal was relaxed beforehand in r²SCAN+rVV10 in VASP. The learned potential PET-MAD ranked its faces and endings, and with D3 chose the arrangement, and but for magnetic metals and some other magnets set the film's thinning and inner displacements and each slab's far face, which DFT holds as they are. r²SCAN+rVV10 in our DFT code (PAW, 480 eV, dipole correction) relaxed up to 6 Å on each side of the interface, and the same atoms of each slab alone, for up to three pairs of endings. The values are those of the pair with the highest work of separation less the cost of its two cuts, which is the potential's less what the bare slabs gain in DFT. Band edges are those of the unstrained bulk crystals in HSE06, plus any spin–orbit shift from r²SCAN in VASP, lined up by the atoms' potentials in each slab's middle, and followed to the interface along any field there.", "check_against_measurements": {"summary": "The barriers were compared with published measurements on 249 pairs, whatever face was measured and with a pair's two barriers related by its measured gap, and were 0.45 eV off for electrons and 0.53 for holes (root mean square), with the largest misses on wide gaps. Their differences between two substrates under one metal beat predicting none, though for electrons only narrowly without the gaps of over 5 eV, but those between two metals on one substrate didn't: they were 0.44 eV off against 0.38, though 70% of those measured at 0.2 eV or more had the right sign. The works were compared with those of 62 pairs, mostly from liquid drops on ceramics or glass and then raised by 28% (the median by which the solid metals' calculated surface energies exceed their liquids' measured surface tensions), and were 0.76 J/m² too high on average, most of all on nitrides, SiC and diamond, and their differences were worse than predicting none (1.04 against 0.54 J/m²). The dipole is unchecked. Where two metals' barriers were calculated to differ by 0.65 eV or more, the measured difference was typically a third of that, so a ranking of metals is the calculation's, and may not hold in real contacts. The 25 electron barriers that were calculated at 0.6 eV or less, with 1.5 eV or more for holes, were 0.5 eV too low on average. About a fifth of the library was added after this comparison: most of its magnets, ordered alloys and semimetals, every crystal of over 24 atoms, and those with Pr, Nd or a noble gas. Eleven electron barriers with those metals, seven of them Cr's, were then 0.77 eV off, or 0.43 without Cr on BN, which was 2.2 eV too low. Three more were stopped unfinished.", "properties": {"electron barrier": {"bar": "missed, with an error in a change of substrate of 0.63 eV, against a bar of 0.40 and 1.31 for predicting no change", "least_change_taken_as_resolved": "0.65 eV"}, "hole barrier": {"bar": "missed, with an error in a change of substrate of 0.80 eV, against a bar of 0.40 and 1.71 for predicting no change", "least_change_taken_as_resolved": "0.8 eV"}}, "failed": {"a barrier's change between two metals on one substrate": "an error of 0.44 eV, against a bar of 0.40 and 0.38 for predicting no change", "work of separation": "an error in a change of 1.04 J/m², against a bar of 0.45 and 0.54 for predicting no change"}}, "known_limit": "Against measurements of liquid metals on crystals with a gap, this method's works of separation did worse than predicting no change. They are those of ideal, clean faces, and can be many times the measured ones, above all on diamond, SiC and nitrides. Our DFT code often warns that a k-mesh, which is shifted off Γ, lacks the crystal's symmetry. For 107 bulk crystals with that warning, the HSE06 gaps were within 0.1 eV of VASP's. Its effect on the slabs is untested.", "warnings": ["Nothing tests how far the two crystals would react in time, or whether this interface could be grown. Other faces, endings or oxygen contents can give very different values."], "caution": "Some of these results are doubtful; see the notes after them.", "substrate": {"formula": "ScPtSb", "space_group": "F-43m", "lattice_lengths_A": [6.338, 6.338, 6.338], "face": "(110)", "cells_in_the_ending": 1, "outer_planes_before_relaxing": "ScPtSb, ScPtSb at 2.2 Å", "on_the_relaxed_bare_face": "each element's outermost atom lies at a depth of 0.0 Å for Sb, 0.3 Å for Sc and 0.4 Å for Pt", "hse06_gap_eV": 0.78, "r2scan_rvv10_gap_without_spin_orbit_coupling_eV": 0.75, "spin_orbit_coupling_included": true, "bare_ionisation_energy_eV": 4.01, "bare_electron_affinity_eV": 3.23}, "film": {"formula": "Cr3Si", "space_group": "Pm-3n", "lattice_lengths_A": [4.466, 4.466, 4.466], "face": "(110)", "cells_in_the_ending": 1, "outer_planes_before_relaxing": "Si, Cr₂ at 0.8 Å, Cr₂ at 1.6 Å, Cr₂ at 2.4 Å (the cut goes through a plane of Si₂, and leaves it partly filled, with Si)", "on_the_relaxed_bare_face": "each element's outermost atom lies at a depth of 0.0 Å for Si and 0.8 Å for Cr", "note": "The lattice lengths are the unstrained crystal's, and the bare levels the strained film's.", "bare_work_function_eV": 4.77}, "fit": "1 cell of Cr₃Si(110) on 1 of ScPtSb(110), with [001] along [1-10], in 28.4 Å² and 62 atoms; the film is strained by +0.4% and +0.4% in the plane and −0.1% along its normal", "values": {"electron_barrier_eV": 0.68, "hole_barrier_eV": 0.1, "work_of_separation_J_per_m2": 3.27, "shortest_distance_across_A": 2.5, "interface_dipole_eV": 0.86}, "standard_errors": {"work_of_separation_J_per_m2": 0.02, "electron_barrier_eV": 0.01, "hole_barrier_eV": 0.01, "interface_dipole_eV": 0.24, "shortest_distance_across_A": 0.02}, "definitions": {"electron_barrier_eV": "The substrate's conduction edge less the Fermi level.", "hole_barrier_eV": "The Fermi level less the substrate's valence edge.", "work_of_separation_J_per_m2": "The energy to part the interface into two relaxed slabs, with the film still strained.", "shortest_distance_across_A": "The shortest distance between an atom of the substrate and one of the film.", "interface_dipole_eV": "How far joining raises the film's levels against the substrate's, from where a common vacuum level puts them.", "standard_errors": "Rough allowances for tied endings, a field in a slab, charge in r²SCAN's bands or a semimetal's gap on the k-mesh. They aren't statistical, and leave out the method's own error."}, "search": ["the learned potential PET-MAD, with D3's dispersion, relaxed 32 placings of 3 pairs of endings, and has a work of separation of 3.45 J/m² for this one", "ScPtSb ends, before relaxing and in one cell of its face, in ScPtSb, ScPtSb at 2.2 Å", "Cr₃Si ends, before relaxing and in one cell of its face, in Si, Cr₂ at 0.8 Å, Cr₂ at 1.6 Å, Cr₂ at 2.4 Å (the cut goes through a plane of Si₂, and leaves it partly filled, with Si)"], "other_endings": ["in the same DFT with Cr₃Si ending in Cr₂, Cr₂ at 0.8 Å, Cr₂ at 1.6 Å, Si₂ at 2.4 Å, which ranks 0.00 J/m² behind: electron barrier 0.65 eV, hole barrier 0.12 eV, dipole +0.37 eV and work of separation 3.32 J/m², with a bare work function of 4.26 eV for Cr₃Si and Cr–Sb nearest across (its joined cell's furthest atom, of Pt, moved 0.40 Å; less sure, for states deep in a bare slab's gap)", "in the same DFT with Cr₃Si ending in Si₂, Cr₂ at 0.8 Å, Cr₂ at 1.6 Å, Cr₂ at 2.4 Å, which ranks 1.18 J/m² behind: electron barrier 0.75 eV, hole barrier 0.02 eV, dipole +0.69 eV and work of separation 2.16 J/m², with a bare work function of 4.68 eV for Cr₃Si and Si–Pt nearest across (its joined cell's furthest atom, of Si, moved 0.23 Å; less sure, for states deep in a bare slab's gap)", "another pair of endings ties with the first, in this ranking or in the potential's alone, so its values could have come first"], "bonding": "shortest distance across 2.50 Å (Si–Pt, the film's atom first); contacts within 1.17 times their covalent radii and 0.7 Å of both atoms' shortest: Si–Pt 3.5 per nm² at 2.50 Å, Cr–Sb 10.6 per nm² at 2.58–2.97 Å, Cr–Pt 10.6 per nm² at 2.60–3.01 Å, Cr–Sc 10.6 per nm² at 2.61–3.25 Å, Si–Sc 7.0 per nm² at 2.77 Å", "structure": {"cell_A": [[4.482, 0.0, 0.0], [0.0, 6.338, 0.0], [0.0, 0.0, 48.0]], "symbols": "Sc Pt Sb Sc Pt Sb Sc Pt Sb Sc Pt Sb Sc Pt Sb Sc Pt Sb Sc Pt Sb Sc Pt Sb Sc Pt Sb Sc Pt Sb Si Cr Cr Cr Cr Cr Cr Si Si Cr Cr Cr Cr Cr Cr Si Si Cr Cr Cr Cr Cr Cr Si Si Cr Cr Cr Cr Cr Cr Si", "substrate_atoms": 30, "positions_from_the_learned_potential_A": [[2.24, 3.08, 7.24], [0.0, 1.5, 7.32], [2.24, 6.24, 6.96], [0.0, 6.32, 9.37], [2.24, 4.74, 9.39], [0.0, 3.18, 9.39], [2.24, 3.17, 11.63], [0.0, 1.58, 11.63], [2.24, 0.0, 11.63], [0.0, 0.0, 13.87], [2.24, 4.75, 13.87], [0.0, 3.17, 13.87], [2.24, 3.17, 16.11], [0.0, 1.58, 16.11], [2.24, 0.0, 16.11], [0.0, 0.0, 18.35], [2.24, 4.75, 18.35], [0.0, 3.17, 18.35], [2.24, 3.17, 20.59], [0.0, 1.58, 20.59], [2.24, 0.0, 20.59], [0.0, 6.33, 22.81], [2.24, 4.75, 22.83], [4.48, 3.18, 22.82], [2.24, 3.19, 25.1], [4.48, 1.61, 25.03], [2.24, 0.0, 25.04], [0.0, 6.2, 27.15], [2.24, 4.77, 27.43], [4.48, 3.07, 27.38], [0.0, 3.76, 41.04], [2.24, 4.36, 40.25], [4.48, 6.11, 40.16], [1.07, 2.21, 39.41], [3.42, 2.21, 39.42], [2.24, 6.13, 38.85], [0.0, 4.64, 38.74], [0.0, 0.6, 37.88], [2.25, 3.79, 37.89], [2.24, 1.4, 37.16], [0.0, 2.97, 37.1], [1.13, 5.36, 36.35], [3.36, 5.36, 36.35], [2.24, 2.99, 35.56], [0.0, 1.41, 35.56], [0.0, 3.78, 34.78], [2.24, 0.61, 34.78], [2.24, 4.58, 33.99], [0.0, 6.14, 33.99], [1.12, 2.2, 33.21], [3.37, 2.2, 33.21], [2.25, 6.13, 32.42], [0.0, 4.58, 32.41], [0.0, 0.62, 31.65], [2.24, 3.78, 31.64], [2.25, 1.45, 30.86], [0.0, 2.98, 30.77], [1.08, 5.34, 30.1], [3.41, 5.34, 30.1], [2.24, 3.02, 29.31], [0.0, 1.35, 29.32], [2.25, 0.61, 28.64]], "relaxed_positions_A": [[2.24, 3.08, 7.24], [0.0, 1.5, 7.32], [2.24, 6.24, 6.96], [0.0, 6.32, 9.37], [2.24, 4.74, 9.39], [0.0, 3.18, 9.39], [2.24, 3.17, 11.63], [0.0, 1.58, 11.63], [2.24, 0.0, 11.63], [0.0, 0.0, 13.87], [2.24, 4.75, 13.87], [0.0, 3.17, 13.87], [2.24, 3.17, 16.11], [0.0, 1.58, 16.11], [2.24, 0.0, 16.11], [0.0, 0.0, 18.35], [2.24, 4.75, 18.35], [0.0, 3.17, 18.35], [2.24, 3.17, 20.59], [0.0, 1.58, 20.59], [2.24, 0.0, 20.59], [0.0, 6.33, 22.82], [2.24, 4.75, 22.83], [4.48, 3.17, 22.82], [2.24, 3.18, 25.1], [4.48, 1.6, 25.02], [2.24, -0.0, 25.04], [0.0, 6.26, 27.2], [2.24, 4.79, 27.42], [4.48, 3.1, 27.36], [0.0, 3.76, 41.09], [2.24, 4.36, 40.31], [4.48, 6.12, 40.22], [1.07, 2.21, 39.47], [3.42, 2.21, 39.47], [2.24, 6.13, 38.91], [0.0, 4.64, 38.8], [0.0, 0.6, 37.94], [2.24, 3.79, 37.95], [2.24, 1.4, 37.21], [0.0, 2.97, 37.16], [1.13, 5.37, 36.4], [3.36, 5.37, 36.4], [2.24, 2.99, 35.62], [0.0, 1.41, 35.62], [0.0, 3.78, 34.83], [2.24, 0.62, 34.83], [2.24, 4.58, 34.03], [0.0, 6.14, 34.03], [1.12, 2.2, 33.25], [3.37, 2.2, 33.25], [2.24, 6.15, 32.46], [0.0, 4.57, 32.46], [0.0, 0.62, 31.68], [2.24, 3.78, 31.67], [2.24, 1.46, 30.9], [0.0, 3.0, 30.83], [1.07, 5.34, 30.14], [3.42, 5.34, 30.14], [2.24, 3.01, 29.32], [0.0, 1.44, 29.33], [2.24, 0.61, 28.69]], "largest_force_eV_per_A": 0.075}, "notes_on_the_results": {"warnings": ["Alone, the slab of ScPtSb has states deep in its gap, as a face that isn't fully reconstructed does. Its bare levels, the dipole and the work may therefore be far from a real surface's, and so may the line-up where the crystals hardly bond."]}, "run_times": ["structure search with the learned potential PET-MAD and D3 (62 atoms): 193 s on 16 vCPUs (AMD EPYC).", "r²SCAN+rVV10 potentials and edges of a bulk crystal in our DFT code (3 atoms): 5 s on 16 vCPUs (AMD EPYC).", "HSE06 band edges of a bulk crystal in our DFT code (3 atoms): 10 s on 16 vCPUs (AMD EPYC).", "r²SCAN+rVV10 relaxation of a slab in our DFT code, 7 runs (30 to 62 atoms): 68 to 555 s each on 16 vCPUs (Intel Xeon).", "r²SCAN+rVV10 single point of a slab in our DFT code, 7 runs (30 to 62 atoms): 38 to 334 s each on 16 vCPUs (Intel Xeon)."]}